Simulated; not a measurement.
{"material": "R-3m B(11-20) on R-3c AlF₃(11-20)", "family": "junctions of semiconductors and insulators", "design": {"substrate": "AlF3", "film": "B", "fit": 1}, "method": "One abrupt interface between two stoichiometric slabs in vacuum, at 0 K, with the film strained to the substrate. Indices are on the axes of each space group's standard setting. Each crystal was relaxed beforehand in r²SCAN+rVV10 in VASP. The learned potential PET-MAD ranked its faces and endings, and with D3 chose the arrangement, and but for magnetic metals and some other magnets set the film's thinning and inner displacements and each slab's far face, which DFT holds as they are. r²SCAN+rVV10 in our DFT code (PAW, 480 eV, dipole correction) relaxed up to 6 Å on each side of the interface, and the same atoms of each slab alone, for up to three pairs of endings. The values are those of the pair with the highest work of separation less the cost of its two cuts, which is the potential's less what the bare slabs gain in DFT. Band edges are those of the unstrained bulk crystals in HSE06, plus any spin–orbit shift from r²SCAN in VASP, lined up by the atoms' potentials in each slab's middle, and followed to the interface along any field there.", "check_against_measurements": {"summary": "The valence offsets were compared with published measurements on 103 pairs, whatever face was measured, and the conduction offsets on 40, many of them derived from measured gaps. They were 0.91 and 0.93 eV off (root mean square). Half of the valence offsets were within 0.38 eV, but 19 missed by over 1 eV, and the worst by 3.9 eV. Sorted afterwards, those with a face that is said to be made neutral by a partly filled plane, or with a warning of a field, did no better than predicting no change, and those with a gap of over 6 eV were about 1.2 eV off. The work and the dipole are unchecked. About a fifth of the library was added after this comparison: most of its magnets, ordered alloys and semimetals, every crystal of over 24 atoms, and those with Pr, Nd or a noble gas.", "properties": {"valence offset": {"bar": "missed, with a mean error in a change of 0.92 eV, against a bar of 0.35 and 1.76 for predicting no change", "least_change_taken_as_resolved": "0.95 eV"}, "conduction offset": {"bar": "missed, with a mean error in a change of 0.70 eV, against a bar of 0.35 and 1.42 for predicting no change", "least_change_taken_as_resolved": "0.95 eV"}}}, "known_limit": "Our DFT code often warns that a k-mesh, which is shifted off Γ, lacks the crystal's symmetry. For 107 bulk crystals with that warning, the HSE06 gaps were within 0.1 eV of VASP's. Its effect on the slabs is untested.", "warnings": ["Nothing tests how far the two crystals would react in time, or whether this interface could be grown. Other faces, endings or oxygen contents can give very different values."], "caution": "Some of these results are doubtful; see the notes after them.", "substrate": {"formula": "AlF3", "space_group": "R-3c", "lattice_lengths_A": [4.795, 4.795, 12.48], "face": "(11-20)", "cells_in_the_ending": 1, "outer_planes_before_relaxing": "F₂, F at 0.5 Å, Al₂ at 1.0 Å, F at 1.4 Å", "on_the_relaxed_bare_face": "each element's outermost atom lies at a depth of 0.0 Å for F and 1.4 Å for Al", "hse06_gap_eV": 10.75, "r2scan_rvv10_gap_without_spin_orbit_coupling_eV": 9.22, "spin_orbit_coupling_included": false, "bare_ionisation_energy_eV": 13.98, "bare_electron_affinity_eV": 3.23}, "film": {"formula": "B", "space_group": "R-3m", "lattice_lengths_A": [4.896, 4.896, 12.508], "face": "(11-20)", "cells_in_the_ending": 1, "outer_planes_before_relaxing": "B₂, B₂ at 0.6 Å, B₄ at 1.4 Å, B₄ at 2.4 Å (the cut goes through a plane of B₄, and leaves it partly filled, with B₂)", "note": "The lattice lengths are the unstrained crystal's, and the bare levels the strained film's.", "hse06_gap_eV": 2.05, "r2scan_rvv10_gap_without_spin_orbit_coupling_eV": 1.59, "spin_orbit_coupling_included": false, "bare_ionisation_energy_eV": 4.06, "bare_electron_affinity_eV": 2.01}, "fit": "1 cell of B(11-20) on 1 of AlF₃(11-20), with [1-10-1] along [1-10-1], in 34.5 Å² and 148 atoms; the film is strained by −0.2% and −2.1% in the plane and +0.5% along its normal", "values": {"valence_offset_eV": 8.3, "conduction_offset_eV": -0.4, "work_of_separation_J_per_m2": 1.83, "shortest_distance_across_A": 1.47, "interface_dipole_eV": -1.62, "alignment": "straddling (type I), with the lower conduction edge in B and the higher valence edge in B"}, "standard_errors": {}, "definitions": {"valence_offset_eV": "The film's valence edge less the substrate's.", "conduction_offset_eV": "The film's conduction edge less the substrate's.", "work_of_separation_J_per_m2": "The energy to part the interface into two relaxed slabs, with the film still strained.", "shortest_distance_across_A": "The shortest distance between an atom of the substrate and one of the film.", "interface_dipole_eV": "How far joining raises the film's levels against the substrate's, from where a common vacuum level puts them."}, "search": ["the learned potential PET-MAD, with D3's dispersion, relaxed 32 placings, and has a work of separation of 2.16 J/m² for this one", "AlF₃ ends, before relaxing and in one cell of its face, in F₂, F at 0.5 Å, Al₂ at 1.0 Å, F at 1.4 Å", "B ends, before relaxing and in one cell of its face, in B₂, B₂ at 0.6 Å, B₄ at 1.4 Å, B₄ at 2.4 Å (the cut goes through a plane of B₄, and leaves it partly filled, with B₂)"], "other_endings": [], "bonding": "shortest distance across 1.47 Å (B–F, the film's atom first); contacts within 1.17 times their covalent radii and 0.7 Å of both atoms' shortest: B–F 5.8 per nm² at 1.47 Å, B–Al 2.9 per nm² at 2.11 Å", "structure": {"cell_A": [[4.997, 0.0, 0.0], [0.395, 6.914, 0.0], [0.0, 0.0, 50.4]], "symbols": "F F F Al Al F F F F F F Al Al F F F F F F Al Al F F F F F F Al Al F F F F F F Al Al F F F F F F Al Al F F F F F F Al Al F F F F F F Al Al F F F B B B B B B B B B B B B B B B B B B B B B B B B B B B B B B B B B B B B B B B B B B B B B B B B B B B B B B B B B B B B B B B B B B B B B B B B B B B B B B B B B B B B", "substrate_atoms": 64, "positions_from_the_learned_potential_A": [[3.23, 2.94, 6.51], [1.61, 0.5, 6.69], [2.83, 5.19, 7.55], [2.45, 0.02, 8.03], [2.73, 3.44, 7.99], [2.65, 1.73, 8.63], [1.18, 3.76, 8.81], [4.42, 6.61, 8.81], [1.86, 6.53, 9.43], [3.77, 3.81, 9.37], [0.11, 1.72, 9.87], [0.22, 3.45, 10.33], [4.97, 0.0, 10.34], [5.29, 5.18, 10.81], [3.48, 0.34, 11.27], [1.71, 3.12, 11.28], [4.19, 3.11, 11.78], [0.99, 0.34, 11.8], [2.8, 5.19, 12.26], [2.5, 0.0, 12.74], [2.7, 3.46, 12.74], [2.6, 1.73, 13.23], [1.21, 3.81, 13.7], [4.38, 6.56, 13.7], [1.88, 6.56, 14.19], [3.71, 3.81, 14.19], [5.1, 1.73, 14.66], [5.19, 3.46, 15.14], [5.0, 0.0, 15.14], [5.29, 5.19, 15.63], [3.52, 0.35, 16.1], [1.68, 3.11, 16.1], [4.18, 3.11, 16.58], [1.02, 0.35, 16.58], [2.8, 5.19, 17.05], [2.5, 0.0, 17.54], [2.7, 3.46, 17.54], [2.6, 1.73, 18.02], [1.21, 3.81, 18.5], [4.38, 6.56, 18.5], [1.88, 6.56, 18.98], [3.71, 3.81, 18.98], [5.1, 1.73, 19.45], [5.19, 3.46, 19.94], [5.0, 0.0, 19.94], [0.3, 5.19, 20.45], [3.5, 0.34, 20.91], [1.7, 3.1, 20.89], [4.22, 3.12, 21.42], [0.98, 0.36, 21.42], [2.74, 5.19, 21.89], [2.46, 0.01, 22.34], [2.72, 3.45, 22.32], [2.62, 1.73, 22.81], [1.23, 3.76, 23.28], [4.3, 6.45, 23.33], [1.87, 6.69, 23.88], [3.7, 3.84, 23.84], [4.89, 1.72, 24.12], [0.23, 3.39, 24.67], [5.29, 6.87, 24.72], [0.53, 5.09, 25.22], [1.78, 2.37, 25.4], [4.55, 3.25, 26.34], [3.74, 0.62, 43.88], [2.36, 1.56, 43.89], [2.35, 0.0, 43.35], [3.75, 2.18, 43.35], [4.75, 1.02, 42.56], [1.35, 1.17, 42.56], [2.3, 2.75, 42.53], [4.2, 6.35, 42.53], [3.88, 2.28, 41.67], [2.61, 6.82, 41.68], [1.48, 4.0, 41.65], [5.01, 5.1, 41.66], [2.33, 1.61, 41.14], [3.77, 0.58, 41.13], [4.9, 3.43, 41.04], [1.6, 5.67, 41.04], [2.41, 4.46, 40.15], [4.08, 4.65, 40.16], [5.11, 6.09, 40.16], [1.38, 3.01, 40.16], [1.61, 5.71, 39.28], [4.88, 3.39, 39.29], [3.76, 0.58, 39.15], [2.34, 1.61, 39.15], [5.04, 5.07, 38.73], [1.46, 4.04, 38.73], [2.59, 6.84, 38.58], [3.9, 2.26, 38.58], [4.72, 1.02, 37.71], [1.38, 1.17, 37.71], [2.39, 2.64, 37.71], [4.1, 6.46, 37.71], [3.9, 2.26, 36.84], [2.59, 6.84, 36.84], [1.46, 4.04, 36.69], [5.04, 5.07, 36.69], [2.34, 1.61, 36.27], [3.76, 0.58, 36.27], [4.89, 3.39, 36.12], [1.6, 5.72, 36.12], [2.42, 4.47, 35.25], [4.07, 4.63, 35.25], [5.09, 6.1, 35.25], [1.4, 3.01, 35.25], [1.6, 5.72, 34.38], [4.89, 3.39, 34.38], [3.76, 0.58, 34.23], [2.34, 1.61, 34.23], [5.04, 5.07, 33.8], [1.46, 4.04, 33.8], [2.59, 6.84, 33.66], [3.9, 2.26, 33.66], [4.72, 1.02, 32.79], [1.38, 1.17, 32.79], [2.39, 2.64, 32.79], [4.1, 6.46, 32.79], [3.9, 2.26, 31.91], [2.59, 6.84, 31.91], [1.46, 4.04, 31.77], [5.04, 5.07, 31.77], [2.32, 1.6, 31.35], [3.77, 0.59, 31.36], [4.88, 3.4, 31.21], [1.61, 5.71, 31.21], [2.41, 4.46, 30.34], [4.08, 4.64, 30.34], [5.11, 6.09, 30.33], [1.38, 3.01, 30.35], [1.6, 5.67, 29.45], [4.89, 3.41, 29.46], [3.78, 0.58, 29.38], [2.34, 1.59, 29.38], [5.01, 5.1, 28.84], [1.48, 3.99, 28.86], [2.61, 6.81, 28.77], [3.89, 2.24, 28.82], [4.74, 1.02, 27.94], [1.38, 1.16, 27.92], [2.36, 2.71, 28.03], [4.17, 6.38, 27.96], [3.84, 2.25, 27.11], [2.39, 0.06, 27.11], [2.33, 1.7, 26.56], [3.85, 0.56, 26.47]], "relaxed_positions_A": [[3.23, 2.94, 6.51], [1.61, 0.5, 6.69], [2.83, 5.19, 7.55], [2.45, 0.02, 8.03], [2.73, 3.44, 7.99], [2.65, 1.73, 8.63], [1.18, 3.76, 8.81], [4.42, 6.61, 8.81], [1.86, 6.53, 9.43], [3.77, 3.81, 9.37], [0.11, 1.72, 9.87], [0.22, 3.45, 10.33], [4.97, 0.0, 10.34], [5.29, 5.18, 10.81], [3.48, 0.34, 11.27], [1.71, 3.12, 11.28], [4.19, 3.11, 11.78], [0.99, 0.34, 11.8], [2.8, 5.19, 12.26], [2.5, 0.0, 12.74], [2.7, 3.46, 12.74], [2.6, 1.73, 13.23], [1.21, 3.81, 13.7], [4.38, 6.56, 13.7], [1.88, 6.56, 14.19], [3.71, 3.81, 14.19], [5.1, 1.73, 14.66], [5.19, 3.46, 15.14], [5.0, 0.0, 15.14], [5.29, 5.19, 15.63], [3.52, 0.35, 16.1], [1.68, 3.11, 16.1], [4.18, 3.11, 16.58], [1.02, 0.35, 16.58], [2.8, 5.19, 17.05], [2.5, 0.0, 17.54], [2.7, 3.46, 17.54], [2.6, 1.73, 18.02], [1.21, 3.81, 18.5], [4.38, 6.56, 18.5], [1.88, 6.56, 18.98], [3.71, 3.81, 18.98], [5.1, 1.73, 19.45], [5.19, 3.46, 19.94], [5.0, 0.0, 19.94], [0.3, 5.18, 20.42], [3.5, 0.32, 20.9], [1.7, 3.1, 20.87], [4.2, 3.13, 21.39], [0.98, 0.35, 21.4], [2.73, 5.18, 21.87], [2.46, -0.0, 22.35], [2.72, 3.45, 22.33], [2.62, 1.72, 22.78], [1.23, 3.74, 23.25], [4.3, 6.45, 23.3], [1.85, 6.69, 23.86], [3.71, 3.83, 23.82], [4.92, 1.72, 24.07], [0.25, 3.37, 24.67], [5.26, 6.87, 24.73], [0.54, 5.08, 25.15], [1.78, 2.39, 25.4], [4.54, 3.26, 26.31], [3.76, 0.63, 43.97], [2.38, 1.56, 43.98], [2.37, 0.01, 43.45], [3.77, 2.18, 43.45], [4.77, 1.03, 42.66], [1.38, 1.17, 42.66], [2.32, 2.76, 42.63], [4.22, 6.36, 42.62], [3.9, 2.29, 41.77], [2.64, 6.83, 41.77], [1.5, 4.0, 41.75], [5.04, 5.11, 41.75], [2.35, 1.61, 41.23], [3.79, 0.59, 41.23], [4.92, 3.44, 41.14], [1.62, 5.68, 41.14], [2.44, 4.46, 40.25], [4.1, 4.65, 40.25], [5.13, 6.1, 40.26], [1.4, 3.02, 40.25], [1.63, 5.72, 39.38], [4.91, 3.4, 39.38], [3.78, 0.59, 39.25], [2.36, 1.62, 39.25], [5.06, 5.08, 38.82], [1.48, 4.04, 38.82], [2.61, 6.85, 38.68], [3.93, 2.27, 38.68], [4.74, 1.02, 37.8], [1.4, 1.18, 37.8], [2.42, 2.65, 37.8], [4.12, 6.47, 37.8], [3.93, 2.27, 36.93], [2.61, 6.85, 36.93], [1.48, 4.04, 36.79], [5.06, 5.08, 36.79], [2.36, 1.62, 36.36], [3.78, 0.59, 36.36], [4.91, 3.4, 36.22], [1.63, 5.73, 36.22], [2.44, 4.48, 35.34], [4.09, 4.64, 35.34], [5.11, 6.11, 35.34], [1.42, 3.02, 35.34], [1.63, 5.73, 34.47], [4.91, 3.4, 34.47], [3.78, 0.59, 34.33], [2.36, 1.62, 34.33], [5.06, 5.08, 33.9], [1.48, 4.04, 33.9], [2.61, 6.85, 33.76], [3.93, 2.27, 33.76], [4.74, 1.02, 32.88], [1.4, 1.18, 32.88], [2.42, 2.65, 32.88], [4.12, 6.47, 32.88], [3.93, 2.27, 32.01], [2.61, 6.85, 32.01], [1.48, 4.04, 31.87], [5.06, 5.08, 31.87], [2.36, 1.62, 31.44], [3.78, 0.58, 31.44], [4.91, 3.4, 31.29], [1.63, 5.72, 31.29], [2.44, 4.48, 30.42], [4.1, 4.64, 30.41], [5.12, 6.09, 30.42], [1.42, 3.03, 30.42], [1.62, 5.7, 29.53], [4.93, 3.41, 29.53], [3.79, 0.58, 29.44], [2.38, 1.62, 29.45], [5.04, 5.12, 28.92], [1.51, 4.01, 28.93], [2.62, 6.84, 28.85], [3.92, 2.26, 28.85], [4.75, 1.03, 27.96], [1.41, 1.2, 27.96], [2.38, 2.75, 28.07], [4.19, 6.38, 28.02], [3.84, 2.26, 27.14], [2.42, 0.08, 27.2], [2.33, 1.74, 26.6], [3.85, 0.56, 26.47]], "largest_force_eV_per_A": 0.066}, "notes_on_the_results": {"warnings": ["Alone, the slab of B has states deep in its gap, as a face that isn't fully reconstructed does. Its bare levels, the dipole and the work may therefore be far from a real surface's, and so may the line-up where the crystals hardly bond.", "The joined cell has rearranged, moving an atom of F in AlF₃ by 2.7 Å, and another search could end elsewhere."]}, "run_times": ["structure search with the learned potential PET-MAD and D3 (148 atoms): 852 s on 16 vCPUs (AMD EPYC).", "r²SCAN+rVV10 potentials and edges of a bulk crystal in our DFT code, 2 runs (8 to 12 atoms): 4 to 9 s each on 16 vCPUs (AMD EPYC).", "HSE06 band edges of a bulk crystal in our DFT code, 2 runs (8 to 12 atoms): 7 to 10 s each on 16 vCPUs (Intel Xeon).", "r²SCAN+rVV10 relaxation of a slab in our DFT code, 3 runs (64 to 148 atoms): 48 to 210 s each on 16 vCPUs (AMD EPYC, Intel Xeon).", "r²SCAN+rVV10 single point of a slab in our DFT code, 3 runs (64 to 148 atoms): 37 to 127 s each on 16 vCPUs (Intel Xeon)."]}